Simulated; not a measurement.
{"series": "Paramagnetic pairs with F on a site of O in crystalline InGaZnO₄, with Ga and Zn ordered in rows, at the charge +2", "what_changes": "its partner (a small v is a vacancy)", "about": "These values are gathered from the members' own records, and the series may have further members that aren't given here. A pair of members is compared in the methods that have both. The methods disagree on it if two put it in opposite orders, each by more than any stated margin, and it's otherwise too close to tell if one is within that margin. Signs are counted likewise. A percentage is null where the mean size is within the margin. Agreement between methods doesn't show that they're right.", "quantities": [{"quantity": "the principal hyperfine coupling of ⁶⁹Ga, for the shell and along the axis where it's largest in HSE06, in MHz", "methods_and_checks": ["These are calculated by DFT in VASP, in HSE06, a dielectric-dependent PBE0, r²SCAN and PBEsol, all at HSE06's static structure, with no spin–orbit coupling. Even in the hybrids, a small isotropic part can be off by tens of per cent or more for that reason, as each record's tests on radicals show. Each cell has one k-point. For the same spin density a coupling goes as 1/S. Against measured couplings, HSE06's median error in size was 7% for nuclei other than transition-metal guests' own, which passed our check, and 39% for those, which missed it: d³ and d⁵ ions were too small, and the d⁷ and d⁸ ions of Co, Ni and Cu too large."], "members": [{"member": "F_i, S = 1", "note": "on site 1 of O's 4 kinds (2 Ga and 2 Zn at a mean 1.99 Å in the crystal)", "HSE06": -36.6, "DD-PBE0": -36.3, "r²SCAN": -34.3, "PBEsol": -25.9}, {"member": "Li_Zn, S = 1", "note": "on site 4 of O's 4 kinds (3 In and 1 Zn at a mean 2.12 Å in the crystal)", "HSE06": -41.8, "DD-PBE0": -41.4, "r²SCAN": -41.6, "PBEsol": -36.5}], "agreement": {"margin": 1.0, "all methods": {"on_each_member's_sign": {"agree": 2, "disagree": 0}, "on_each_pair's_order": {"agree": 1, "disagree": 0}}, "DD-PBE0 against HSE06": {"on_each_member's_sign": {"agree": 2, "disagree": 0}, "on_each_pair's_order": {"agree": 1, "disagree": 0}, "mean_difference": 0.35, "mean_absolute_difference_as_percent_of_the_mean_size": 0.9, "mean_absolute_difference_in_changes_between_members_as_percent_of_their_mean_size": 1.9}, "r²SCAN against HSE06": {"on_each_member's_sign": {"agree": 2, "disagree": 0}, "on_each_pair's_order": {"agree": 1, "disagree": 0}, "mean_difference": 1.25, "mean_absolute_difference_as_percent_of_the_mean_size": 3.2, "mean_absolute_difference_in_changes_between_members_as_percent_of_their_mean_size": 40.4}, "PBEsol against HSE06": {"on_each_member's_sign": {"agree": 2, "disagree": 0}, "on_each_pair's_order": {"agree": 1, "disagree": 0}, "mean_difference": 8.0, "mean_absolute_difference_as_percent_of_the_mean_size": 20.4, "mean_absolute_difference_in_changes_between_members_as_percent_of_their_mean_size": 103.8}}}, {"quantity": "the principal hyperfine coupling of ¹¹⁵In, for the shell and along the axis where it's largest in HSE06, in MHz", "methods_and_checks": ["These are calculated by DFT in VASP, in HSE06, a dielectric-dependent PBE0, r²SCAN and PBEsol, all at HSE06's static structure, with no spin–orbit coupling. Even in the hybrids, a small isotropic part can be off by tens of per cent or more for that reason, as each record's tests on radicals show. Each cell has one k-point. For the same spin density a coupling goes as 1/S. Against measured couplings, HSE06's median error in size was 7% for nuclei other than transition-metal guests' own, which passed our check, and 39% for those, which missed it: d³ and d⁵ ions were too small, and the d⁷ and d⁸ ions of Co, Ni and Cu too large."], "members": [{"member": "F_i, S = 1", "note": "on site 1 of O's 4 kinds (2 Ga and 2 Zn at a mean 1.99 Å in the crystal)", "HSE06": -8.73, "DD-PBE0": -8.47, "r²SCAN": -9.04, "PBEsol": -10.8}, {"member": "Li_Zn, S = 1", "note": "on site 4 of O's 4 kinds (3 In and 1 Zn at a mean 2.12 Å in the crystal)", "HSE06": -15.2, "DD-PBE0": -14.6, "r²SCAN": -23.8, "PBEsol": -21.7}], "agreement": {"margin": 1.0, "all methods": {"on_each_member's_sign": {"agree": 2, "disagree": 0}, "on_each_pair's_order": {"agree": 1, "disagree": 0}}, "DD-PBE0 against HSE06": {"on_each_member's_sign": {"agree": 2, "disagree": 0}, "on_each_pair's_order": {"agree": 1, "disagree": 0}, "mean_difference": 0.43, "mean_absolute_difference_as_percent_of_the_mean_size": 3.6, "mean_absolute_difference_in_changes_between_members_as_percent_of_their_mean_size": 5.3}, "r²SCAN against HSE06": {"on_each_member's_sign": {"agree": 2, "disagree": 0}, "on_each_pair's_order": {"agree": 1, "disagree": 0}, "mean_difference": -4.46, "mean_absolute_difference_as_percent_of_the_mean_size": 37.2, "mean_absolute_difference_in_changes_between_members_as_percent_of_their_mean_size": 128.1}, "PBEsol against HSE06": {"on_each_member's_sign": {"agree": 2, "disagree": 0}, "on_each_pair's_order": {"agree": 1, "disagree": 0}, "mean_difference": -4.29, "mean_absolute_difference_as_percent_of_the_mean_size": 35.8, "mean_absolute_difference_in_changes_between_members_as_percent_of_their_mean_size": 68.5}}}, {"quantity": "the principal hyperfine coupling of ¹⁷O, for the shell and along the axis where it's largest in HSE06, in MHz", "methods_and_checks": ["These are calculated by DFT in VASP, in HSE06, a dielectric-dependent PBE0, r²SCAN and PBEsol, all at HSE06's static structure, with no spin–orbit coupling. Even in the hybrids, a small isotropic part can be off by tens of per cent or more for that reason, as each record's tests on radicals show. Each cell has one k-point. For the same spin density a coupling goes as 1/S. Against measured couplings, HSE06's median error in size was 7% for nuclei other than transition-metal guests' own, which passed our check, and 39% for those, which missed it: d³ and d⁵ ions were too small, and the d⁷ and d⁸ ions of Co, Ni and Cu too large."], "members": [{"member": "F_i, S = 1", "note": "on site 1 of O's 4 kinds (2 Ga and 2 Zn at a mean 1.99 Å in the crystal)", "HSE06": -145.0, "DD-PBE0": -145.0, "r²SCAN": -138.0, "PBEsol": -79.8}, {"member": "Li_Zn, S = 1", "note": "on site 4 of O's 4 kinds (3 In and 1 Zn at a mean 2.12 Å in the crystal)", "HSE06": -151.0, "DD-PBE0": -151.0, "r²SCAN": -147.0, "PBEsol": -82.7}], "agreement": {"margin": 1.0, "all methods": {"on_each_member's_sign": {"agree": 2, "disagree": 0}, "on_each_pair's_order": {"agree": 1, "disagree": 0}}, "DD-PBE0 against HSE06": {"on_each_member's_sign": {"agree": 2, "disagree": 0}, "on_each_pair's_order": {"agree": 1, "disagree": 0}, "mean_difference": 0.0, "mean_absolute_difference_as_percent_of_the_mean_size": 0.0, "mean_absolute_difference_in_changes_between_members_as_percent_of_their_mean_size": 0.0}, "r²SCAN against HSE06": {"on_each_member's_sign": {"agree": 2, "disagree": 0}, "on_each_pair's_order": {"agree": 1, "disagree": 0}, "mean_difference": 5.5, "mean_absolute_difference_as_percent_of_the_mean_size": 3.7, "mean_absolute_difference_in_changes_between_members_as_percent_of_their_mean_size": 50.0}, "PBEsol against HSE06": {"on_each_member's_sign": {"agree": 2, "disagree": 0}, "on_each_pair's_order": {"agree": 1, "disagree": 0}, "mean_difference": 66.8, "mean_absolute_difference_as_percent_of_the_mean_size": 45.1, "mean_absolute_difference_in_changes_between_members_as_percent_of_their_mean_size": 51.7}}}, {"quantity": "the principal hyperfine coupling of ⁶⁷Zn, for the shell and along the axis where it's largest in HSE06, in MHz", "methods_and_checks": ["These are calculated by DFT in VASP, in HSE06, a dielectric-dependent PBE0, r²SCAN and PBEsol, all at HSE06's static structure, with no spin–orbit coupling. Even in the hybrids, a small isotropic part can be off by tens of per cent or more for that reason, as each record's tests on radicals show. Each cell has one k-point. For the same spin density a coupling goes as 1/S. Against measured couplings, HSE06's median error in size was 7% for nuclei other than transition-metal guests' own, which passed our check, and 39% for those, which missed it: d³ and d⁵ ions were too small, and the d⁷ and d⁸ ions of Co, Ni and Cu too large."], "members": [{"member": "F_i, S = 1", "note": "on site 1 of O's 4 kinds (2 Ga and 2 Zn at a mean 1.99 Å in the crystal)", "HSE06": -15.0, "DD-PBE0": -15.0, "r²SCAN": -14.7, "PBEsol": -11.7}, {"member": "Li_Zn, S = 1", "note": "on site 4 of O's 4 kinds (3 In and 1 Zn at a mean 2.12 Å in the crystal)", "HSE06": -10.2, "DD-PBE0": -10.1, "r²SCAN": -12.2, "PBEsol": -8.85}], "agreement": {"margin": 1.0, "all methods": {"on_each_member's_sign": {"agree": 2, "disagree": 0}, "on_each_pair's_order": {"agree": 1, "disagree": 0}}, "DD-PBE0 against HSE06": {"on_each_member's_sign": {"agree": 2, "disagree": 0}, "on_each_pair's_order": {"agree": 1, "disagree": 0}, "mean_difference": 0.05, "mean_absolute_difference_as_percent_of_the_mean_size": 0.4, "mean_absolute_difference_in_changes_between_members_as_percent_of_their_mean_size": 2.1}, "r²SCAN against HSE06": {"on_each_member's_sign": {"agree": 2, "disagree": 0}, "on_each_pair's_order": {"agree": 1, "disagree": 0}, "mean_difference": -0.85, "mean_absolute_difference_as_percent_of_the_mean_size": 9.1, "mean_absolute_difference_in_changes_between_members_as_percent_of_their_mean_size": 47.9}, "PBEsol against HSE06": {"on_each_member's_sign": {"agree": 2, "disagree": 0}, "on_each_pair's_order": {"agree": 1, "disagree": 0}, "mean_difference": 2.33, "mean_absolute_difference_as_percent_of_the_mean_size": 18.5, "mean_absolute_difference_in_changes_between_members_as_percent_of_their_mean_size": 40.6}}}]}